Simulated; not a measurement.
{"formula": "Y3Ti3Rh9Si2", "space_group": "P-62m", "property": "Bader charges", "method": {"name": "r²SCAN, with Bader's analysis of the density", "program": "our DFT code", "known_error": "In our tests on over 100 crystals, our DFT code's and VASP's mean charges of an element differed by 0.01 e in the median, and by about 0.3 e at most, in perchlorates, where our DFT code's match a calculation with all the electrons."}, "notes": ["A Bader charge is not an oxidation state: in a salt it's usually smaller, and in an alloy it also counts how the atoms share the space.", "Our own script averages the atoms' charges, and gives any maximum of the density on a bond between two like atoms of a non-metal or metalloid to those atoms.", "Electrons between the atoms, as in an electride, count as an atom's unless the density has a maximum there."], "structure": {"cell": {"a": 9.731, "c": 3.351}, "sites": [["Y", "3f", 0.4091, 0, 0], ["Ti", "3f", 0.7753, 0, 0], ["Rh", "3g", 0.1615, 0, 0.5], ["Rh", "6k", 0.1817, 0.707, 0.5], ["Si", "2c", "1/3", "2/3", 0]], "relaxed_in": "r²SCAN", "starting_structure": "a guess, made by putting other elements into another crystal's structure, and relaxing or resizing it with learned potentials"}, "values": {"mean_charges_e": {"Y": 1.73, "Ti": 1.46, "Rh": -1.21, "Si": 0.65}, "mean_basin_volumes_Å3": {"Y": 13.7, "Ti": 10.0, "Rh": 20.3, "Si": 10.7}}, "ground_state": {"method": "r²SCAN", "program": "our DFT code", "energy_above_hull_meV_per_atom": 11, "magnetic_order": "none"}, "run_times": {"this_property": ["Our DFT code, r²SCAN single point with Bader charges (17 atoms, 375 k-points): 84 s on 4 vCPUs (AMD EPYC)."]}}